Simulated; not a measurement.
{"reaction": "WF6 + Al(CH3)2Cl → WClF5 + Al(CH3)2F", "what": "Exchange of ligands in the gas: F on W changes places with Cl on the Al of Al(CH3)2Cl.", "about": "One reaction of two uncharged molecules in the gas. The first is a precursor for atomic layer or chemical vapour deposition, a fragment of one or the product of its earlier exchanges, and the other a co-reactant, etchant, by-product or radical that it may meet. Such reactions run where doses overlap, and are only analogues of those on a surface. The reaction was listed by rule, so the same pair may react faster in another way, and its molecules may never have been made. Each is taken as a monomer, though some, such as BH3 and many of Al's, dimerise. Formulas show which atoms are joined, and no multiple bonds.", "method": {"program": "PySCF 2.15.1, in Gaussian basis sets with density fitting. Elements beyond Kr have scalar-relativistic core potentials, and lighter ones no relativity.", "search": "The learned potential OrbMol-v2 searched each molecule's shapes, conformers and spins. It sought the path from random guesses with the bonds half made, and by drawing the free molecules together, and followed each saddle down on both sides. Isomers of one complex are taken to interconvert freely.", "structures": "The lowest few forms of each molecule and the lowest path's saddles were relaxed in ωB97X-D3(BJ), in def2-TZVP with def2-SVP on C and H. So were that path's intermediates, and the reactants' complex and the deepest one where the potential binds them by over 34 kJ/mol, in one whole spin. That functional also gave the harmonic vibrations (by finite differences), the dipoles, the Mayer bond orders and the Hirshfeld charges, whose free atoms are spherical, spin-restricted Hartree–Fock ones. A structure that is marked as repeated is ωB97X-V's instead, as are its vibrations.", "energies": "Single points on those structures in def2-TZVPD, with no counterpoise correction. ωB97M-V is the main method, and each molecule has the spin that is lowest in it. Open shells are unrestricted, and so is a singlet saddle, pair's complex or molecule with a partly filled d shell, where ωB97X-D3(BJ) finds that lower. Those states were tested for stability only in that functional, from which the others start. The d⁰ molecules of Cr, Ru and Os were tested too, unless a doubt says otherwise, but are taken as open shells only where all four functionals prefer that by 8 kJ/mol or more, since exact exchange favours it. Other singlet molecules are restricted and untested. r²SCAN has no exact exchange, and usually puts barriers too low. Spin–orbit coupling is left out, but for the levels of free O, OH and halogen atoms, which are from separate first-order PBE0 runs in our DFT code.", "CCSD(T)": "On restricted Hartree–Fock orbitals with a frozen core, in def2-TZVPP, plus MP2's change on going to def2-QZVPP. It isn't extrapolated to a complete basis. Transition metals' outer s and p shells, and the d shells of Ga to Br and In to I, are correlated in these valence bases with no counterpoise correction, which overbinds their saddles and complexes (by up to 26 kJ/mol, or 39%, in a few tests in MP2).", "thermal_terms": "Ideal gases at 1 bar, of rigid rotors with unscaled harmonic vibrations, each in one conformer. The entropy of modes under about 100 cm⁻¹ is damped by Grimme's formula. All the methods share these terms.", "rates": "Transition-state theory from the free reactants over each saddle, with Eckart's tunnelling. That is in series with their meeting, as hard spheres 5 Å across, and with the products' parting, by detailed balance with such a meeting (or for a single product, with its falling apart at kT/h). They're forward rates, in the limit of high pressure, with any complex in a steady state. An error of 10 kJ/mol changes one eightfold at 300 °C. The shared entropies' error can be tenfold too, and isn't in the spread."}, "known_errors": ["Against measurements on small molecules, ωB97M-V missed three of our five marks. Its reaction enthalpies are off by 7 kJ/mol on average (8%) in 27 cases with no transition metal, which passed, and by 20 (24%) in 14 with one, which missed. Its 16 rates of abstraction are off threefold on average, which passed. Its 12 other rates are off twentyfold, and their changes between like cases by 106%, which missed. The worst are its only two of transition metals: Ti(NMe2)4 with NH3 is ten million times too slow, for no known reason, and Fe(CO)4 with H2, which changes spin, 20,000 times too fast. Its 20 activation energies are off by 7 kJ/mol (42%), which missed. In that order CCSD(T), which lacks that Ti case, is off by 6%, 16%, elevenfold, eightfold and 21%. Four more cases have no calculated rate. Nearly all the rates are of silanes and germanes, and none is of Mo, W, Ru, Rh or Ir, nor of an exchange between centres, a silylation, an addition to an oxo or a transfer of O.", "In 47 random cases with a rate, most of them small, a separate search from other random starts gave one over ten times higher in 1 (2%), by 300,000 times, and over ten times lower in 2.", "DFT refines only the potential's lowest saddle for a stage, unless that fails. "], "molecules": {"WF6": {"spin": "singlet", "reacting_bonds": ["W–F 1.84 Å, order 1.09"], "charges_e": ["W +0.99"], "dipole_D": 0.0, "symmetry_number": 24}, "Al(CH3)2Cl": {"spin": "singlet", "reacting_bonds": ["Al–Cl 2.11 Å, order 1.14"], "charges_e": ["Al +0.58"], "dipole_D": 2.18, "symmetry_number": 2}, "WClF5": {"spin": "singlet", "reacting_bonds": ["W–Cl 2.26 Å, order 1.21"], "charges_e": ["W +0.91"], "dipole_D": 0.76, "symmetry_number": 4}, "Al(CH3)2F": {"spin": "singlet", "reacting_bonds": ["Al–F 1.67 Å, order 1.06"], "charges_e": ["Al +0.65"], "dipole_D": 1.97, "symmetry_number": 2}}, "reaction_enthalpy_at_298_K_kJ_mol": {"ωB97M-V": 19.4, "PW6B95-D3(BJ)": 11.0, "PBE0-D3(BJ)": 15.0, "r²SCAN-D4": 15.3, "CCSD(T)": 12.2, "range": "8.4 kJ/mol, 58% of their mean size", "signs": "agree"}, "of_which_zero_point_kJ_mol": -0.8, "reaction_entropy_at_298_K_J_mol_K": 16.8, "ωB97M-V_reaction_free_energy_at_1_bar_kJ_mol": {"100 °C": 13.2, "200 °C": 11.6, "300 °C": 9.9, "400 °C": 8.3}, "paths": [{"whole_spin": "singlet", "tries": 128, "path": "The lowest found. A lower one may exist.", "stages": [{"saddle_between": "the reactants' complex and an intermediate with both the old and the new bonds, by descents on the potential, whose saddle is like this one", "imaginary_mode_cm-1": "99i", "enthalpy_over_the_free_reactants_at_298_K_kJ_mol": {"ωB97M-V": -0.1, "PW6B95-D3(BJ)": -2.7, "PBE0-D3(BJ)": 3.0, "r²SCAN-D4": -3.5, "range": "6.5 kJ/mol, of values near zero", "signs": "differ"}, "of_which_zero_point_kJ_mol": 4.2, "entropy_at_298_K_J_mol_K": -163.8, "parting": ["W–F 1.94 Å, order 0.70", "Al–Cl 2.17 Å, order 0.91"], "forming": ["W–Cl 3.35 Å, order 0.21", "Al–F 2.00 Å, order 0.31"], "charge_on_the_first_reactants_atoms_e": 0.18, "structure_Å": "W 0.00 0.00 0.00; F 1.28 0.85 0.98; F -0.29 1.78 -0.71; F -0.77 -0.47 1.58; F -1.57 -0.37 -0.85; F 1.03 -0.08 -1.52; F 0.64 -1.71 0.10; Al -1.60 3.23 -0.30; C -2.81 3.10 -1.81; H -3.71 3.71 -1.64; H -3.15 2.06 -1.97; H -2.34 3.45 -2.74; C -0.42 4.71 0.11; H -0.99 5.58 0.49; H 0.14 5.06 -0.78; H 0.32 4.45 0.89; Cl -2.21 2.07 1.43"}, {"repeated": "So it was repeated in ωB97X-V, which gave any structure and vibrations here.", "saddle_between": "an intermediate with both the old and the new bonds and the products' complex, by descents in DFT", "imaginary_mode_cm-1": "104i", "enthalpy_over_the_free_reactants_at_298_K_kJ_mol": {"ωB97M-V": 28.0, "PW6B95-D3(BJ)": 20.0, "PBE0-D3(BJ)": 29.5, "r²SCAN-D4": 23.7, "range": "9.5 kJ/mol, 38% of their mean size", "signs": "agree"}, "of_which_zero_point_kJ_mol": 3.2, "entropy_at_298_K_J_mol_K": -160.9, "parting": ["W–F 2.76 Å, order 0.12", "Al–Cl 2.70 Å, order 0.22"], "forming": ["W–Cl 2.35 Å, order 0.93", "Al–F 1.71 Å, order 0.86"], "charge_on_the_first_reactants_atoms_e": -0.12, "structure_Å": "W 0.00 0.00 0.00; F -1.27 0.47 -1.23; F 0.95 1.49 -0.50; F -0.65 -1.68 -0.31; F 1.45 -0.72 -0.88; F -1.98 -0.93 1.68; F -0.77 1.20 1.15; Al -1.30 -1.38 3.18; C -1.02 -3.28 3.40; H -0.75 -3.77 2.44; H -0.22 -3.50 4.13; H -1.93 -3.78 3.77; C -1.33 0.00 4.55; H -2.30 0.00 5.08; H -0.55 -0.16 5.31; H -1.19 1.01 4.11; Cl 1.04 -0.77 1.96"}], "lowest_complexes_found": [{"what": "the products' complex", "enthalpy_over_the_free_reactants_at_298_K_kJ_mol": {"ωB97M-V": -35.8, "PW6B95-D3(BJ)": -45.8, "PBE0-D3(BJ)": -30.4, "r²SCAN-D4": -42.9, "range": "15.4 kJ/mol, 40% of their mean size", "signs": "agree"}, "entropy_at_298_K_J_mol_K": -175.3, "parting": ["W–F 2.11 Å, order 0.48", "Al–Cl 3.63 Å, order 0.00"], "forming": ["W–Cl 2.25 Å, order 1.28", "Al–F 1.83 Å, order 0.55"], "other_bonds_between_the_two": ["F–Al 1.83 Å, order 0.55"], "charge_on_the_first_reactants_atoms_e": -0.1}, {"what": "an intermediate with both the old and the new bonds", "enthalpy_over_the_free_reactants_at_298_K_kJ_mol": {"ωB97M-V": -21.5, "PW6B95-D3(BJ)": -26.8, "PBE0-D3(BJ)": -17.3, "r²SCAN-D4": -25.3, "range": "9.5 kJ/mol, 42% of their mean size", "signs": "agree"}, "entropy_at_298_K_J_mol_K": -168.7, "parting": ["W–F 2.08 Å, order 0.48", "Al–Cl 2.30 Å, order 0.58"], "forming": ["W–Cl 2.56 Å, order 0.62", "Al–F 1.83 Å, order 0.54"], "charge_on_the_first_reactants_atoms_e": -0.04}, {"what": "the reactants' complex", "enthalpy_over_the_free_reactants_at_298_K_kJ_mol": {"ωB97M-V": -21.7, "PW6B95-D3(BJ)": -23.0, "PBE0-D3(BJ)": -19.0, "r²SCAN-D4": -22.6, "range": "4.0 kJ/mol, 19% of their mean size", "signs": "agree"}, "entropy_at_298_K_J_mol_K": -138.8, "parting": ["W–F 1.89 Å, order 0.82", "Al–Cl 2.14 Å, order 1.06"], "forming": ["W–Cl 4.03 Å, order 0.04", "Al–F 2.15 Å, order 0.19"], "charge_on_the_first_reactants_atoms_e": 0.2}]}], "rates": {"°C": [100, 200, 300, 400], "log10_rate_constant_cm3_per_molecule_and_s": {"ωB97M-V": [-18.9, -18.0, -17.3, -16.9], "PW6B95-D3(BJ)": [-17.7, -17.1, -16.6, -16.3], "PBE0-D3(BJ)": [-19.1, -18.1, -17.5, -17.0], "r²SCAN-D4": [-18.3, -17.5, -16.9, -16.6], "range": [1.4, 1.0, 0.9, 0.7]}, "ωB97M-V_log10_chance_per_collision": [-9.3, -8.4, -7.8, -7.4], "ωB97M-V_limited_at_300_°C_by": "a saddle", "ωB97M-V_tunnelling_factor_at_the_highest_saddle": [1.0, 1.0, 1.0, 1.0]}, "run_times": ["search over shapes, conformers and spins, with the learned potential OrbMol-v2, 4 runs (7 to 10 atoms): 19 to 28 s each on 4 vCPUs (AMD EPYC, Intel Xeon).", "ωB97X-D3(BJ) relaxations and vibrations, and single points in four functionals, in PySCF, 2 runs (7 atoms): 278 to 458 s each on 8 vCPUs (AMD EPYC).", "ωB97X-D3(BJ) relaxations and vibrations, and single points in four functionals, in PySCF, 2 runs (10 atoms): 127 to 141 s each on 4 vCPUs (AMD EPYC).", "search for a reaction's path, with the learned potential OrbMol-v2, 2 runs (17 atoms): 534 to 559 s each on 16 vCPUs (AMD EPYC).", "ωB97X-D3(BJ) saddle search and vibrations, and single points in four functionals, in PySCF, 2 runs (17 atoms): 1,339 to 13,416 s each on 16 vCPUs (AMD EPYC).", "ωB97X-V saddle search and vibrations, and single points in four functionals, in PySCF (17 atoms): 5,056 s on 32 vCPUs (AMD EPYC).", "ωB97X-D3(BJ) relaxation of a complex, its vibrations, and single points in four functionals, in PySCF, 3 runs (17 atoms): 1,372 to 2,909 s each on 16 vCPUs (AMD EPYC).", "CCSD(T) in a triple-zeta basis, and MP2 in that and a quadruple-zeta one, in PySCF, 2 runs (7 atoms): 630 to 880 s each on 16 vCPUs (AMD EPYC).", "CCSD(T) in a triple-zeta basis, and MP2 in that and a quadruple-zeta one, in PySCF, 2 runs (10 atoms): 167 to 176 s each on 8 vCPUs (AMD EPYC)."]}